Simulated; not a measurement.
{"formula": "Sb2Po2Se", "space_group": "R-3m", "property": "Bader charges", "method": {"name": "r²SCAN+rVV10, with Bader's analysis of the density", "program": "our DFT code", "known_error": "In our tests on over 100 crystals, our DFT code's and VASP's mean charges of an element differed by 0.01 e in the median, and by about 0.3 e at most, in perchlorates, where our DFT code's match a calculation with all the electrons."}, "notes": ["A Bader charge is not an oxidation state: in a salt it's usually smaller, and in an alloy it also counts how the atoms share the space.", "Our own script averages the atoms' charges, and gives any maximum of the density on a bond between two like atoms of a non-metal or metalloid to those atoms.", "Electrons between the atoms, as in an electride, count as an atom's unless the density has a maximum there.", "The values leave out spin–orbit coupling.", "The remaining notes are on the crystal's structure and ground state.", "Nearly all the compounds of Po from which the hull is built are copies of like elements' compounds, so a missing competing phase is likelier than usual."], "caution": "The crystal's structure or ground state is in some doubt; see the notes after the results.", "values": {"mean_charges_e": {"Sb": 0.59, "Po": -0.23, "Se": -0.73}, "mean_basin_volumes_Å3": {"Sb": 25.9, "Po": 40.4, "Se": 28.2}}, "structure": {"cell": {"a": 4.275, "c": 30.493}, "sites": [["Sb", "6c", 0, 0, 0.3906], ["Po", "6c", 0, 0, 0.2167], ["Se", "3a", 0, 0, 0]], "relaxed_in": "r²SCAN+rVV10", "starting_structure": "a guess, made by putting other elements into another crystal's structure, with its cell estimated from like compounds, by learned potentials and a fit to DFT's volumes"}, "ground_state": {"method": "r²SCAN+rVV10", "program": "our DFT code", "energy_above_hull_meV_per_atom": 0, "magnetic_order": "none"}, "notes_on_the_results": {"notes": ["The remaining notes are on the crystal's structure and ground state.", "The ground state's bands, in r²SCAN+rVV10, touch or overlap only slightly, and that functional can close a real gap."]}, "run_times": {"this_property": ["Our DFT code, r²SCAN+rVV10 single point with Bader charges (5 atoms, 338 k-points): 30 s on 4 vCPUs (Intel Xeon)."]}}